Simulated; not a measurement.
{"material": "C2/c Y₂MoO₆(100) on Pmc2₁ AlGaN₂(100) [wurtzite (11-20)]", "family": "junctions of semiconductors and insulators", "design": {"substrate": "AlGaN2", "film": "Y2MoO6", "fit": 1}, "method": "One abrupt interface between two stoichiometric slabs in vacuum, at 0 K, with the film strained to the substrate. Indices are on the axes of each space group's standard setting. Each crystal was relaxed beforehand in r²SCAN+rVV10 in VASP. The learned potential PET-MAD ranked its faces and endings, and with D3 chose the arrangement, and but for magnetic metals and some other magnets set the film's thinning and inner displacements and each slab's far face, which DFT holds as they are. r²SCAN+rVV10 in our DFT code (PAW, 480 eV, dipole correction) relaxed up to 6 Å on each side of the interface, and the same atoms of each slab alone, for up to three pairs of endings. The values are those of the pair with the highest work of separation less the cost of its two cuts, which is the potential's less what the bare slabs gain in DFT. Band edges are those of the unstrained bulk crystals in HSE06, plus any spin–orbit shift from r²SCAN in VASP, lined up by the atoms' potentials in each slab's middle, and followed to the interface along any field there.", "check_against_measurements": {"summary": "The valence offsets were compared with published measurements on 103 pairs, whatever face was measured, and the conduction offsets on 40, many of them derived from measured gaps. They were 0.91 and 0.93 eV off (root mean square). Half of the valence offsets were within 0.38 eV, but 19 missed by over 1 eV, and the worst by 3.9 eV. Sorted afterwards, those with a face that is said to be made neutral by a partly filled plane, or with a warning of a field, did no better than predicting no change, and those with a gap of over 6 eV were about 1.2 eV off. The work and the dipole are unchecked. About a fifth of the library was added after this comparison: most of its magnets, ordered alloys and semimetals, every crystal of over 24 atoms, and those with Pr, Nd or a noble gas.", "properties": {"valence offset": {"bar": "missed, with a mean error in a change of 0.92 eV, against a bar of 0.35 and 1.76 for predicting no change", "least_change_taken_as_resolved": "0.95 eV"}, "conduction offset": {"bar": "missed, with a mean error in a change of 0.70 eV, against a bar of 0.35 and 1.42 for predicting no change", "least_change_taken_as_resolved": "0.95 eV"}}}, "warnings": ["Under this face, AlGaN₂'s ordered cell has planes with unlike shares of Ga and Al, where a random alloy's are alike. So its bare levels and the values belong to this ordering and ending, and needn't be the alloy's.", "AlGaN₂ is a small ordered cell, which stands for a crystal whose mixed atoms are usually disordered. Its gap and band edges may differ from a random one's by a few tenths of an eV.", "Only those faces of Y₂MoO₆ that have small cells were tried, so it may have one of lower energy.", "Nothing tests how far the two crystals would react in time, or whether this interface could be grown. Other faces, endings or oxygen contents can give very different values."], "caution": "Some of these results are doubtful; see the notes after them.", "substrate": {"formula": "AlGaN2", "space_group": "Pmc2_1", "lattice_lengths_A": [3.141, 5.435, 5.088], "face": "(100)", "cells_in_the_ending": 1, "outer_planes_before_relaxing": "Al₂N₂, Ga₂N₂ at 1.6 Å", "on_the_relaxed_bare_face": "each element's outermost atom lies at a depth of 0.0 Å for N, 0.2 Å for Al and 1.5 Å for Ga", "hse06_gap_eV": 4.39, "r2scan_rvv10_gap_without_spin_orbit_coupling_eV": 3.55, "spin_orbit_coupling_included": true, "bare_ionisation_energy_eV": 6.69, "bare_electron_affinity_eV": 2.3}, "film": {"formula": "Y2MoO6", "space_group": "C2/c", "lattice_lengths_A": [16.307, 10.98, 5.335], "face": "(100)", "cells_in_the_ending": 1, "outer_planes_before_relaxing": "O₄, Y₂Mo₂ at 1.1 Å, O₄ at 2.1 Å, O₄ at 2.5 Å", "on_the_relaxed_bare_face": "each element's outermost atom lies at a depth of 0.0 Å for O, 1.0 Å for Mo and 1.2 Å for Y", "note": "The lattice lengths are the unstrained crystal's, and the bare levels the strained film's.", "hse06_gap_eV": 3.33, "r2scan_rvv10_gap_without_spin_orbit_coupling_eV": 2.3, "spin_orbit_coupling_included": true, "bare_ionisation_energy_eV": 6.65, "bare_electron_affinity_eV": 3.32}, "fit": "1 cell of Y₂MoO₆(100) on 2 of AlGaN₂(100), with [001] along [001], in 55.3 Å² and 204 atoms; the film is strained by −1.0% and −4.6% in the plane and +2.4% along its normal", "values": {"valence_offset_eV": -0.54, "conduction_offset_eV": -1.6, "work_of_separation_J_per_m2": 2.97, "shortest_distance_across_A": 1.75, "interface_dipole_eV": -0.58, "alignment": "staggered (type II), with the lower conduction edge in Y₂MoO₆ and the higher valence edge in AlGaN₂"}, "standard_errors": {}, "definitions": {"valence_offset_eV": "The film's valence edge less the substrate's.", "conduction_offset_eV": "The film's conduction edge less the substrate's.", "work_of_separation_J_per_m2": "The energy to part the interface into two relaxed slabs, with the film still strained.", "shortest_distance_across_A": "The shortest distance between an atom of the substrate and one of the film.", "interface_dipole_eV": "How far joining raises the film's levels against the substrate's, from where a common vacuum level puts them."}, "search": ["the learned potential PET-MAD, with D3's dispersion, relaxed 32 placings of 2 pairs of endings, and has a work of separation of 2.96 J/m² for this one", "AlGaN₂ ends, before relaxing and in one cell of its face, in Al₂N₂, Ga₂N₂ at 1.6 Å", "Y₂MoO₆ ends, before relaxing and in one cell of its face, in O₄, Y₂Mo₂ at 1.1 Å, O₄ at 2.1 Å, O₄ at 2.5 Å", "AlGaN₂'s indices are on its ordered cell's axes, and its (100) is the (11-20) face of its parent wurtzite"], "other_endings": ["in the same DFT with AlGaN₂ ending in Ga₂N₂, Al₂N₂ at 1.6 Å, which ranks 0.76 J/m² behind: valence offset −0.34 eV, conduction offset −1.40 eV, dipole −0.67 eV and work of separation 2.21 J/m², with a bare ionisation energy of 6.97 eV for AlGaN₂ and O–Ga nearest across (its joined cell's furthest atom, of O, moved 1.83 Å; less sure, for a rearranged joined cell)"], "bonding": "shortest distance across 1.75 Å (O–Al, the film's atom first); contacts within 1.17 times their covalent radii and 0.7 Å of both atoms' shortest: O–Al 7.2 per nm² at 1.75–1.78 Å, Mo–N 3.6 per nm² at 2.15 Å, Y–N 3.6 per nm² at 2.34 Å", "structure": {"cell_A": [[5.088, 0.0, 0.0], [0.0, 10.87, 0.0], [0.0, 0.0, 56.0]], "symbols": "Ga Ga N N Al Al N N Ga Ga N N Al Al N N Ga Ga N N Al Al N N Ga Ga N N Al Al N N Ga Ga N N Al Al N N Ga Ga N N Al Al N N Ga Ga N N Al Al N N Ga Ga N N Al Al N N Ga Ga N N Al Al N N Ga Ga N N Al Al N N Ga Ga N N Al Al N N Ga Ga N N Al Al N N O O O O Y Y Mo Mo O O O O O O O O Y Y Y Y O O O O O O O O Mo Mo Y Y O O O O O O O O Y Y Mo Mo O O O O O O O O Y Y Y Y O O O O O O O O Mo Mo Y Y O O O O O O O O Y Y Mo Mo O O O O O O O O Y Y Y Y O O O O O O O O Mo Mo Y Y O O O O", "substrate_atoms": 96, "positions_from_the_learned_potential_A": [[4.97, 4.7, 7.45], [2.42, 0.74, 7.45], [3.16, 4.48, 7.27], [0.62, 0.95, 7.27], [2.54, 3.6, 8.78], [0.0, 1.84, 8.78], [0.66, 3.59, 8.81], [3.2, 1.85, 8.8], [5.08, 4.53, 10.41], [2.54, 0.91, 10.41], [3.12, 4.48, 10.38], [0.58, 0.95, 10.38], [2.54, 3.62, 11.96], [5.09, 1.82, 11.96], [0.65, 3.58, 11.96], [3.19, 1.85, 11.96], [5.09, 4.52, 13.52], [2.54, 0.92, 13.52], [3.12, 4.49, 13.52], [0.58, 0.94, 13.52], [2.54, 3.62, 15.1], [5.09, 1.82, 15.1], [0.66, 3.58, 15.1], [3.2, 1.85, 15.1], [5.09, 4.52, 16.67], [2.54, 0.92, 16.67], [3.12, 4.49, 16.67], [0.58, 0.94, 16.67], [2.54, 3.62, 18.24], [5.09, 1.82, 18.24], [0.66, 3.58, 18.24], [3.2, 1.85, 18.24], [0.0, 4.53, 19.8], [2.55, 0.91, 19.8], [3.14, 4.51, 19.78], [0.59, 0.93, 19.78], [2.55, 3.62, 21.33], [0.01, 1.82, 21.33], [0.66, 3.59, 21.35], [3.2, 1.85, 21.36], [0.02, 4.53, 22.96], [2.56, 0.91, 22.96], [3.15, 4.54, 22.85], [0.61, 0.9, 22.85], [2.53, 3.63, 24.35], [5.07, 1.81, 24.35], [0.68, 3.52, 24.45], [3.23, 1.92, 24.45], [4.97, 10.13, 7.45], [2.42, 6.17, 7.45], [3.16, 9.92, 7.27], [0.62, 6.38, 7.27], [2.54, 9.03, 8.78], [0.0, 7.27, 8.78], [0.66, 9.02, 8.81], [3.2, 7.28, 8.8], [5.08, 9.96, 10.41], [2.54, 6.34, 10.41], [3.12, 9.92, 10.38], [0.58, 6.39, 10.38], [2.54, 9.05, 11.96], [5.09, 7.25, 11.96], [0.65, 9.02, 11.96], [3.19, 7.29, 11.96], [5.09, 9.95, 13.52], [2.54, 6.35, 13.52], [3.12, 9.93, 13.52], [0.58, 6.38, 13.52], [2.54, 9.05, 15.1], [5.09, 7.25, 15.1], [0.66, 9.02, 15.1], [3.2, 7.29, 15.1], [5.09, 9.95, 16.67], [2.54, 6.35, 16.67], [3.12, 9.93, 16.67], [0.58, 6.38, 16.67], [2.54, 9.05, 18.24], [5.09, 7.25, 18.24], [0.66, 9.02, 18.24], [3.2, 7.29, 18.24], [0.01, 9.95, 19.82], [2.55, 6.36, 19.82], [3.13, 9.92, 19.8], [0.59, 6.38, 19.81], [2.55, 9.05, 21.38], [0.01, 7.26, 21.38], [0.66, 9.02, 21.41], [3.2, 7.29, 21.41], [0.02, 9.95, 23.01], [2.56, 6.36, 23.01], [3.14, 9.9, 22.94], [0.6, 6.41, 22.94], [2.58, 9.03, 24.51], [0.04, 7.28, 24.51], [0.68, 9.05, 24.69], [3.23, 7.26, 24.69], [3.26, 7.84, 48.73], [0.72, 8.48, 48.72], [1.46, 5.66, 48.71], [4.01, 10.66, 48.71], [0.1, 4.23, 47.52], [2.64, 1.22, 47.52], [2.36, 6.82, 47.69], [4.9, 9.5, 47.69], [3.65, 5.81, 46.88], [1.1, 10.51, 46.88], [3.7, 2.92, 46.66], [1.16, 2.52, 46.67], [1.61, 7.76, 46.32], [4.15, 8.55, 46.32], [1.03, 5.21, 46.0], [3.58, 0.23, 46.0], [5.03, 1.54, 45.04], [2.49, 3.9, 45.04], [4.97, 6.76, 45.05], [2.43, 9.56, 45.05], [1.21, 0.15, 43.89], [3.75, 5.3, 43.88], [0.75, 8.48, 43.75], [3.29, 7.84, 43.75], [3.71, 2.51, 43.63], [1.16, 2.93, 43.63], [3.79, 10.53, 43.33], [1.25, 5.78, 43.33], [0.1, 9.66, 42.59], [2.64, 6.65, 42.59], [2.3, 1.44, 42.37], [4.85, 4.0, 42.37], [1.3, 10.37, 41.43], [3.85, 5.95, 41.43], [4.38, 8.71, 41.3], [1.84, 7.6, 41.3], [0.63, 2.18, 40.84], [3.18, 3.26, 40.84], [3.71, 0.51, 40.72], [1.17, 4.93, 40.72], [2.71, 9.44, 39.77], [0.17, 6.87, 39.77], [4.91, 1.21, 39.56], [2.37, 4.23, 39.56], [1.22, 0.35, 38.82], [3.76, 5.1, 38.82], [1.32, 8.37, 38.56], [3.87, 7.95, 38.56], [4.26, 2.38, 38.37], [1.72, 3.06, 38.37], [3.8, 10.73, 38.28], [1.25, 5.59, 38.28], [2.56, 6.99, 37.11], [0.02, 9.32, 37.11], [2.56, 1.26, 37.11], [0.02, 4.19, 37.11], [3.87, 5.59, 35.94], [1.32, 10.73, 35.94], [3.4, 3.06, 35.85], [0.86, 2.38, 35.85], [1.26, 7.94, 35.66], [3.8, 8.37, 35.66], [1.36, 5.1, 35.4], [3.9, 0.34, 35.4], [2.75, 4.23, 34.66], [0.21, 1.21, 34.66], [4.95, 6.87, 34.45], [2.41, 9.44, 34.45], [3.96, 4.93, 33.5], [1.41, 0.51, 33.5], [1.95, 3.27, 33.37], [4.49, 2.17, 33.38], [3.28, 7.61, 32.91], [0.74, 8.7, 32.91], [1.28, 5.95, 32.79], [3.82, 10.36, 32.79], [0.28, 4.01, 31.84], [2.82, 1.44, 31.85], [2.48, 6.65, 31.63], [5.02, 9.66, 31.63], [3.87, 5.78, 30.86], [1.32, 10.53, 30.86], [3.99, 2.93, 30.59], [1.44, 2.52, 30.59], [1.86, 7.83, 30.4], [4.4, 8.48, 30.41], [1.37, 5.31, 30.43], [3.91, 0.13, 30.43], [0.07, 1.55, 29.16], [2.62, 3.89, 29.16], [0.18, 6.69, 29.2], [2.72, 9.62, 29.2], [1.35, 10.64, 27.83], [3.9, 5.67, 27.83], [0.06, 8.43, 27.43], [2.6, 7.89, 27.43], [3.92, 2.73, 27.75], [1.37, 2.71, 27.75], [3.99, 10.87, 27.86], [1.44, 5.45, 27.86], [0.02, 9.97, 26.57], [2.56, 6.34, 26.57], [2.62, 1.3, 26.63], [0.08, 4.14, 26.63], [0.54, 0.78, 25.69], [3.08, 4.66, 25.69], [3.41, 10.01, 25.71], [0.86, 6.3, 25.72]], "relaxed_positions_A": [[4.97, 4.7, 7.45], [2.42, 0.74, 7.45], [3.16, 4.48, 7.27], [0.62, 0.95, 7.27], [2.54, 3.6, 8.78], [0.0, 1.84, 8.78], [0.66, 3.59, 8.81], [3.2, 1.85, 8.8], [5.08, 4.53, 10.41], [2.54, 0.91, 10.41], [3.12, 4.48, 10.38], [0.58, 0.95, 10.38], [2.54, 3.62, 11.96], [5.09, 1.82, 11.96], [0.65, 3.58, 11.96], [3.19, 1.85, 11.96], [5.09, 4.52, 13.52], [2.54, 0.92, 13.52], [3.12, 4.49, 13.52], [0.58, 0.94, 13.52], [2.54, 3.62, 15.1], [5.09, 1.82, 15.1], [0.66, 3.58, 15.1], [3.2, 1.85, 15.1], [5.09, 4.52, 16.67], [2.54, 0.92, 16.67], [3.12, 4.49, 16.67], [0.58, 0.94, 16.67], [2.54, 3.62, 18.24], [5.09, 1.82, 18.24], [0.66, 3.58, 18.24], [3.2, 1.85, 18.24], [0.0, 4.53, 19.8], [2.54, 0.91, 19.8], [3.13, 4.51, 19.78], [0.59, 0.93, 19.78], [2.55, 3.62, 21.34], [0.0, 1.81, 21.34], [0.66, 3.59, 21.37], [3.2, 1.84, 21.37], [0.01, 4.52, 22.97], [2.55, 0.91, 22.97], [3.15, 4.54, 22.86], [0.6, 0.89, 22.86], [2.53, 3.63, 24.35], [5.07, 1.81, 24.35], [0.68, 3.52, 24.46], [3.23, 1.92, 24.46], [4.97, 10.13, 7.45], [2.42, 6.17, 7.45], [3.16, 9.92, 7.27], [0.62, 6.38, 7.27], [2.54, 9.03, 8.78], [0.0, 7.27, 8.78], [0.66, 9.02, 8.81], [3.2, 7.28, 8.8], [5.08, 9.96, 10.41], [2.54, 6.34, 10.41], [3.12, 9.92, 10.38], [0.58, 6.39, 10.38], [2.54, 9.05, 11.96], [5.09, 7.25, 11.96], [0.65, 9.02, 11.96], [3.19, 7.29, 11.96], [5.09, 9.95, 13.52], [2.54, 6.35, 13.52], [3.12, 9.93, 13.52], [0.58, 6.38, 13.52], [2.54, 9.05, 15.1], [5.09, 7.25, 15.1], [0.66, 9.02, 15.1], [3.2, 7.29, 15.1], [5.09, 9.95, 16.67], [2.54, 6.35, 16.67], [3.12, 9.93, 16.67], [0.58, 6.38, 16.67], [2.54, 9.05, 18.24], [5.09, 7.25, 18.24], [0.66, 9.02, 18.24], [3.2, 7.29, 18.24], [0.0, 9.95, 19.82], [2.55, 6.36, 19.82], [3.13, 9.92, 19.81], [0.58, 6.38, 19.81], [2.55, 9.05, 21.38], [0.0, 7.26, 21.38], [0.66, 9.02, 21.41], [3.2, 7.29, 21.41], [0.01, 9.94, 23.01], [2.55, 6.36, 23.01], [3.13, 9.89, 22.96], [0.59, 6.41, 22.96], [2.57, 9.04, 24.54], [0.03, 7.27, 24.54], [0.67, 9.06, 24.72], [3.21, 7.25, 24.72], [3.29, 7.84, 48.72], [0.74, 8.48, 48.71], [1.48, 5.65, 48.7], [4.03, 10.66, 48.7], [0.12, 4.23, 47.51], [2.66, 1.21, 47.51], [2.38, 6.82, 47.69], [4.92, 9.5, 47.69], [3.67, 5.8, 46.87], [1.13, 10.51, 46.87], [3.72, 2.92, 46.66], [1.18, 2.52, 46.66], [1.63, 7.76, 46.31], [4.17, 8.55, 46.31], [1.05, 5.21, 45.99], [3.6, 0.23, 45.99], [5.05, 1.54, 45.03], [2.51, 3.9, 45.03], [4.99, 6.76, 45.04], [2.45, 9.55, 45.04], [1.23, 0.15, 43.88], [3.77, 5.29, 43.88], [0.77, 8.47, 43.74], [3.32, 7.84, 43.75], [3.73, 2.51, 43.62], [1.18, 2.93, 43.62], [3.82, 10.53, 43.32], [1.27, 5.78, 43.32], [0.12, 9.66, 42.58], [2.67, 6.64, 42.58], [2.32, 1.44, 42.37], [4.87, 4.0, 42.37], [1.33, 10.36, 41.42], [3.87, 5.94, 41.42], [4.4, 8.7, 41.29], [1.86, 7.6, 41.3], [0.65, 2.17, 40.83], [3.2, 3.26, 40.84], [3.73, 0.51, 40.71], [1.19, 4.93, 40.71], [2.73, 9.44, 39.76], [0.19, 6.87, 39.77], [4.94, 1.21, 39.55], [2.39, 4.22, 39.55], [1.24, 0.34, 38.81], [3.78, 5.1, 38.81], [1.35, 8.37, 38.55], [3.89, 7.94, 38.55], [4.29, 2.38, 38.36], [1.74, 3.06, 38.36], [3.83, 10.72, 38.27], [1.28, 5.59, 38.27], [2.58, 6.99, 37.1], [0.04, 9.32, 37.1], [2.58, 1.26, 37.1], [0.04, 4.18, 37.1], [3.89, 5.59, 35.94], [1.34, 10.73, 35.93], [3.42, 3.06, 35.84], [0.88, 2.38, 35.84], [1.28, 7.94, 35.66], [3.82, 8.37, 35.65], [1.38, 5.1, 35.39], [3.93, 0.34, 35.39], [2.77, 4.23, 34.65], [0.23, 1.21, 34.65], [4.98, 6.87, 34.44], [2.43, 9.44, 34.44], [3.98, 4.93, 33.49], [1.44, 0.51, 33.49], [1.97, 3.27, 33.36], [4.51, 2.17, 33.37], [3.31, 7.61, 32.91], [0.77, 8.7, 32.91], [1.3, 5.95, 32.78], [3.84, 10.36, 32.78], [0.3, 4.0, 31.84], [2.84, 1.43, 31.84], [2.5, 6.65, 31.62], [5.05, 9.66, 31.62], [3.89, 5.77, 30.85], [1.34, 10.54, 30.86], [4.0, 2.92, 30.6], [1.46, 2.52, 30.6], [1.88, 7.84, 30.41], [4.42, 8.47, 30.41], [1.39, 5.32, 30.43], [3.93, 0.12, 30.43], [0.08, 1.54, 29.15], [2.63, 3.89, 29.15], [0.22, 6.7, 29.17], [2.76, 9.61, 29.18], [1.35, 10.62, 27.83], [3.9, 5.68, 27.83], [0.01, 8.44, 27.47], [2.56, 7.87, 27.47], [3.93, 2.73, 27.76], [1.38, 2.71, 27.76], [3.99, 10.88, 27.86], [1.45, 5.42, 27.86], [0.03, 9.96, 26.56], [2.57, 6.35, 26.56], [2.63, 1.3, 26.64], [0.09, 4.13, 26.64], [0.53, 0.8, 25.71], [3.07, 4.64, 25.71], [3.39, 10.01, 25.74], [0.85, 6.29, 25.74]], "largest_force_eV_per_A": 0.028}, "notes_on_the_results": {"warnings": ["In the slab of Y₂MoO₆, the elements' potentials have shifted from the bulk's by amounts that differ by 0.28 eV, and their mean places its edges.", "The joined cell has rearranged, moving an atom of O in Y₂MoO₆ by 1.8 Å, and another search could end elsewhere."]}, "run_times": ["structure search with the learned potential PET-MAD and D3 (204 atoms): 897 s on 16 vCPUs (AMD EPYC).", "r²SCAN+rVV10 potentials and edges of a bulk crystal in our DFT code, 2 runs (8 to 36 atoms): 5 to 29 s each on 16 vCPUs (AMD EPYC, Intel Xeon).", "HSE06 band edges of a bulk crystal in our DFT code (8 atoms): 7 s on 16 vCPUs (AMD EPYC).", "HSE06 band edges of a bulk crystal in our DFT code (36 atoms): 14 s on 60 vCPUs (AMD EPYC).", "r²SCAN+rVV10 relaxation of a slab in our DFT code, 5 runs (96 to 204 atoms): 51 to 1,147 s each on 16 vCPUs (AMD EPYC, Intel Xeon).", "r²SCAN+rVV10 single point of a slab in our DFT code, 5 runs (96 to 204 atoms): 21 to 309 s each on 16 vCPUs (AMD EPYC, Intel Xeon)."]}